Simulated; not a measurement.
{"formula": "La2MnN3", "space_group": "Immm", "property": "phonon spectrum", "method": {"name": "harmonic phonons by finite displacements in r²SCAN", "program": "The DFT code for the forces and phonopy 4.13 for the interpolation, with our own scripts for the force constants and sums", "known_error": "In our tests of r²SCAN on magnetic insulators, mostly with a U, the highest optical frequency at Γ, without any longitudinal shift, was typically 1% from the measured one and at worst 35% (17 crystals), and the entropy, which lacks the spins' part, up to 22% too low (4)."}, "notes": ["The force constants are from frozen waves at 6 distinct wavevectors, on a superlattice that is at least 7 Å across.", "Its magnetic state has less symmetry than its space group, as has any distortion that comes with it, which can split modes, and where it makes two kinds of one named point, the softer is listed.", "On a superlattice under 10 Å across the displacements may be off by 5% or more, since it has few of the long waves on which they rest.", "The sums over the modes are given whether or not the crystal survives to each temperature, and leave out anharmonicity, thermal expansion and the spins' part.", "An instability between the calculated wavevectors could be missed, as could a weak one to a uniform strain.", "The Debye temperature is that of a Debye spectrum with the same mean frequency, and can lie far from the usual one, which rests on the sound waves.", "The dispersion's lines are in the reciprocal axes of the conventional cell, and run from Γ up to the wave that doubles the primitive cell. A point with * is interpolated, which is least sure for the lowest branches, and can make a real mode imaginary. On a superlattice under 10 Å across, a low mode with * can be off by half or more, as one was in our test of HfVGe. The moments make some equivalent directions unlike. Each line is only one of those, and its indices don't say which. Without the LO–TO splitting, its longitudinal modes may be too low at ζ = 0, and any interpolated point is less sure.", "Wavevectors q are in the reciprocal axes of the conventional cell.", "The remaining notes are on the crystal's structure and ground state.", "r²SCAN can choose the wrong magnetic order, or give one to a crystal that really has none."], "caution": "Some of these results are doubtful; see the notes after them.", "structure": {"cell": {"a": 3.624, "b": 3.911, "c": 12.909}, "sites": [["La", "4i", 0, 0, 0.3507], ["Mn", "2a", 0, 0, 0], ["N", "2d", 0.5, 0, 0.5], ["N", "4i", 0, 0, 0.1571]], "relaxed_in": "r²SCAN", "starting_structure": "a guess, made by putting other elements into another crystal's structure, and relaxing or resizing it with learned potentials"}, "values": {"has_imaginary_modes": false, "highest_frequency_cm-1": 699, "optical_frequencies_at_gamma_cm-1": [100, 124, 151, 180, 183, 185, 185, 213, 314, 340, 343, 365, 480, 510, 510], "frequencies_at_zone_boundary_cm-1": {"q = (0, 0, 1)": [77, 77, 85, 94, 132, 144, 145, 166, 181, 213, 223, 337, 341, 368, 434, 498, 515, 517], "q = (0, 1/2, 1/2)": [90, 94, 107, 113, 149, 185, 190, 228, 234, 262, 271, 282, 296, 391, 440, 518, 557, 699], "q = (1/2, 0, 1/2)": [101, 105, 108, 122, 137, 176, 177, 199, 213, 315, 330, 392, 395, 400, 408, 493, 500, 517], "q = (1/2, 1/2, 0)": [108, 129, 134, 152, 160, 163, 166, 249, 253, 278, 292, 295, 321, 393, 396, 456, 457, 690]}, "dispersion_cm-1": {"(ζ, 0, 0)": {"ζ = 0": [0, 0, 0, 100, 124, 151, 180, 183, 185, 185, 213, 314, 340, 343, 365, 480, 510, 510], "ζ = 1/4*": [63, 68, 115, 119, 129, 151, 181, 199, 205, 262, 281, 335, 368, 372, 382, 470, 511, 514], "ζ = 1/2*": [105, 105, 107, 115, 154, 160, 177, 205, 216, 316, 332, 395, 399, 400, 403, 461, 516, 524], "ζ = 3/4*": [92, 96, 100, 107, 164, 164, 172, 179, 216, 285, 300, 355, 360, 385, 436, 472, 504, 518], "ζ = 1": [77, 77, 85, 94, 132, 144, 145, 166, 181, 213, 223, 337, 341, 368, 434, 498, 515, 517]}, "(0, ζ, 0)": {"ζ = 0": [0, 0, 0, 100, 124, 151, 180, 183, 185, 185, 213, 314, 340, 343, 365, 480, 510, 510], "ζ = 1/4*": [61, 81, 99, 118, 123, 161, 176, 212, 213, 224, 263, 305, 315, 349, 422, 481, 518, 617], "ζ = 1/2*": [91, 92, 98, 122, 151, 183, 189, 225, 240, 254, 273, 284, 297, 403, 426, 519, 558, 699], "ζ = 3/4*": [72, 83, 88, 98, 163, 164, 168, 205, 223, 242, 250, 309, 309, 411, 446, 489, 527, 619], "ζ = 1": [77, 77, 85, 94, 132, 144, 145, 166, 181, 213, 223, 337, 341, 368, 434, 498, 515, 517]}, "(0, 0, ζ)": {"ζ = 0": [0, 0, 0, 100, 124, 151, 180, 183, 185, 185, 213, 314, 340, 343, 365, 480, 510, 510], "ζ = 1/4*": [20, 25, 40, 100, 122, 153, 169, 182, 182, 195, 219, 334, 339, 342, 365, 468, 511, 523], "ζ = 1/2*": [40, 49, 77, 99, 116, 152, 162, 173, 182, 205, 224, 338, 342, 367, 387, 453, 513, 536], "ζ = 3/4*": [59, 71, 91, 105, 109, 147, 160, 164, 181, 211, 224, 337, 341, 368, 432, 461, 516, 533], "ζ = 1": [77, 77, 85, 94, 132, 144, 145, 166, 181, 213, 223, 337, 341, 368, 434, 498, 515, 517]}}, "density_of_states": {"bin_width_cm-1": 40, "percent_of_modes": [0, 2, 14, 13, 11, 9, 8, 8, 6, 6, 5, 6, 5, 3, 1, 1, 1, 1]}, "mean_frequency_cm-1": 275, "mean_frequency_by_element_cm-1": {"La": 135, "Mn": 235, "N": 383}, "debye_temperature_of_the_mean_frequency_K": 528, "widest_gap_cm-1": 0, "zero_point_energy_meV_per_atom": 51.2, "vibrational_free_energy_meV_per_atom": {"50 K": 51, "100 K": 49, "200 K": 37, "298 K": 16, "600 K": -86, "1000 K": -279}, "vibrational_entropy_J_per_K_mol_atoms": {"50 K": 1.6, "100 K": 6.4, "200 K": 16.3, "298 K": 24.1, "600 K": 40.0, "1000 K": 52.3}, "isochoric_heat_capacity_J_per_K_mol_atoms": {"50 K": 3.9, "100 K": 10.4, "200 K": 17.9, "298 K": 21.1, "600 K": 23.8, "1000 K": 24.5}, "isochoric_specific_heat_at_298_K_J_per_g_K": 0.337, "mean_on_site_force_constant_N_per_m": {"La": 168, "Mn": 206, "N": 134}, "rms_displacement_along_one_axis_at_298_K_Å": {"La": 0.066, "Mn": 0.068, "N": 0.083}, "rms_displacement_along_one_axis_at_0_K_Å": {"La": 0.032, "Mn": 0.039, "N": 0.06}, "rms_displacement_by_axis_at_298_K_Å": {"La": {"a": 0.067, "b": 0.067, "c": 0.063}, "Mn": {"a": 0.081, "b": 0.057, "c": 0.063}, "N": {"a": 0.098, "b": 0.073, "c": 0.077}}}, "ground_state": {"method": "r²SCAN", "program": "dft", "energy_above_hull_meV_per_atom": 0, "magnetic_order": "antiferromagnetic"}, "notes_on_the_results": {"notes": ["With so small a gap the electrons are smeared by 0.15 eV, as a metal's are, which can put some of them across it.", "The band gap in r²SCAN is too small for Born charges, so the LO–TO splitting is left out near Γ, and the top of each band of modes may be too low. So may the highest frequency, and any gap between the bands may be too wide or not be real.", "The zone's boundary is listed only where a wave doubles the cell. The softest mode there has 75% of its kinetic energy on La and 18% on Mn, and moves the atoms mostly along a. N moves furthest.", "The spectrum has no gap wider than 6 cm⁻¹.", "The forces are those of its calculated antiferromagnetic order at 0 K.", "The remaining notes are on the crystal's structure and ground state.", "Calculated moments can open a gap as narrow as this crystal's in one that is really a metal, as r²SCAN's do in TaSe₂, though a real gap may also be wider."]}, "run_times": {"this_property": ["r²SCAN single point, 58 runs (spin-polarised): from 41 s (12 atoms, 512 k-points) to 94 s (24 atoms, 256 k-points) on 16 vCPUs, summing to 66 min.", "phonopy, phonon spectrum and thermal properties from given force constants (6 atoms): 2 s on 4 vCPUs (AMD EPYC).", "phonopy, phonon density of states from given force constants (6 atoms): 2 s on 4 vCPUs (AMD EPYC).", "phonopy, phonon dispersion from given force constants (6 atoms): 2 s on 4 vCPUs (AMD EPYC).", "Together these used 18 vCPU-hours."]}}